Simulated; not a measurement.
{"formula": "NaBi6O4(AsO4)4", "space_group": "P-1", "property": "orbital make-up of the electronic states", "method": {"name": "r²SCAN, with Löwdin's projections of the states", "program": "our DFT code", "known_error": "In our tests on 61 crystals, our DFT code and VASP agreed within 0.05 eV on a centre and 1 point on a share nine times in ten, but another choice of orbitals often changes a share by 10 to 60% of itself, and typically moves a centre by 0.1 eV, or by 0.3 for an early metal's d and 0.7 for a metal's p."}, "notes": ["Our DFT code projects the states on free atoms' orbitals, made orthogonal by Löwdin's method, and our own script averages over energy, so counts and shares are approximate.", "A shell's centre is the mean energy of the middle 80% of its filled states, over all its element's atoms, and its marks are the means around their 10% and 90% points. Its count includes its share of the bonds, so a formally empty shell has one too.", "What a shell has below the lowest energy that is counted, as in the 2s bands of N, O and F, is left out, so its count can be short.", "Energies are from the Fermi level, and states are counted down to −12 eV, or −17 for Bi 6s and As 4s. A shell may have gaps between its marks, so its centre is a mean and needn't be a level. Weight in a distant band can pull a mark far out, and the centre too.", "Densities of states are of both spins, and are converged to about 5%, except beside narrow peaks and in dips. Those at the Fermi level are averaged over about 0.1 eV, so beside a steep edge they take in its tail.", "The rest of the states lies in shells that aren't named, such as most elements' outer s, or in no orbital, as between the atoms. Most metals' empty p shells aren't projected on, so their neighbours' counts and shares take in part of that weight.", "These states are calculated without spin–orbit coupling, which would split Bi 6p.", "The remaining notes are on the crystal's structure and ground state.", "Without a U, r²SCAN can turn an insulating oxide or halide with moments into a metal.", "r²SCAN can give a metal moments that are too large, or that the real one lacks, and can choose the wrong order."], "caution": "The crystal's structure or ground state is in some doubt; see the notes after the results.", "structure": {"cell": {"a": 6.965, "b": 7.744, "c": 9.499, "alpha": 106.08, "beta": 94.19, "gamma": 112.89}, "sites": [["Na", "1a", 0, 0, 0], ["Bi", "2i", 0.1914, 0.7088, 0.6725], ["Bi", "2i", 0.3468, 0.137, 0.5192], ["Bi", "2i", 0.4252, 0.784, 0.0666], ["As", "2i", 0.0484, 0.2631, 0.7662], ["As", "2i", 0.3364, 0.3873, 0.2539], ["O", "2i", 0.0638, 0.8143, 0.4186], ["O", "2i", 0.1048, 0.224, 0.2768], ["O", "2i", 0.1231, 0.8373, 0.1328], ["O", "2i", 0.1491, 0.5156, 0.8334], ["O", "2i", 0.2474, 0.1871, 0.76], ["O", "2i", 0.3459, 0.3124, 0.0717], ["O", "2i", 0.3457, 0.903, 0.8902], ["O", "2i", 0.3458, 0.6187, 0.3113], ["O", "2i", 0.4437, 0.9619, 0.6252], ["O", "2i", 0.4598, 0.6098, 0.6338]], "relaxed_in": "r²SCAN", "starting_structure": "a guess, made by putting other elements into another crystal's structure, and relaxing or resizing it with learned potentials"}, "values": {"filled_shells": {"Bi 6s": {"electrons_per_atom": 1.7, "centre_eV": -7.83, "lower_mark_eV": -10.0, "upper_mark_eV": -0.7}, "Bi 6p": {"electrons_per_atom": 1.3, "centre_eV": -3.49, "lower_mark_eV": -6.0, "upper_mark_eV": -1.2}, "As 4s": {"electrons_per_atom": 0.5, "centre_eV": -8.31, "lower_mark_eV": -9.8, "upper_mark_eV": -6.7}, "As 4p": {"electrons_per_atom": 1.2, "centre_eV": -4.66, "lower_mark_eV": -5.6, "upper_mark_eV": -2.7}, "O 2p": {"electrons_per_atom": 5.0, "centre_eV": -2.41, "lower_mark_eV": -6.0, "upper_mark_eV": -0.7}}, "states_at_the_fermi_level_per_eV_per_atom": 0.31, "mean_states_per_eV_per_atom_in_ranges_from_the_fermi_level": {"−1.5 to 0 eV": 0.85, "−0.3 to 0 eV": 0.51, "0 to 0.3 eV": 0.11, "0 to 1.5 eV": 0.022}, "shares_at_the_fermi_level_percent": {"O 2p": 76, "Bi 6s": 16, "Bi 6p": 6, "As 4p": 1, "the rest": 2}, "states_at_the_fermi_level_per_eV_per_atom_of_its_element": {"Bi 6s": 0.25, "Bi 6p": 0.092, "As 4s": 0.001, "As 4p": 0.012, "O 2p": 0.37}}, "ground_state": {"method": "r²SCAN", "program": "our DFT code", "energy_above_hull_meV_per_atom": 12, "magnetic_order": "ferromagnetic", "kind_of_order_is_decided_in_this_method": false}, "notes_on_the_results": {"notes": ["Within 1.5 eV of the Fermi level the density of states, per eV and atom and averaged over about 0.1 eV, is highest (1.32) at −1.05 eV. It stays above half of that from −2.18 to −0.68 eV, which reaches beyond those 1.5 eV. Within 1.5 eV of the Fermi level it is lowest (0.000) at the upper end of that range.", "The remaining notes are on the crystal's structure and ground state.", "The magnetic order is undecided, since the lowest states are too close to rank with confidence.", "The ground state's Fermi level lies less than 0.1 eV below a gap of about 3.8 eV, with 1 hole between them for every 31 atoms. A functional without exact exchange, or a high symmetry, can spread out a carrier that the real crystal traps."]}, "run_times": {"this_property": ["Our DFT code, r²SCAN single point with density of states (31 atoms, 144 k-points, 880-point k-mesh for the density of states, spin-polarised): 15 min on 16 vCPUs (Intel Xeon)."]}}